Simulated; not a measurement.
{"series": "Pairs of C on a site of Al with a defect on a site of O in α-Al2O3, at the charge +1", "what_changes": "the partner", "about": "These values are gathered from the members' own records, and the series may have further members that aren't given here. A pair of members is compared in the methods that have both. The methods disagree on it if two put it in opposite orders, each by more than any stated margin, and it's otherwise too close to tell if one is within that margin. Signs are counted likewise. A percentage is null where the mean size is within the margin. Agreement between methods doesn't show that they're right.", "quantities": [{"quantity": "the relaxation volume with the Fermi level tied to the conduction band's edge, in Å³", "methods_and_checks": ["Plane-wave PAW DFT, from supercells' stresses, with each method on its own lattice. Against measurements, and as a share of their mean size, HSE06 missed the volumes of 12 dopants in Si, Ge, GaAs and diamond by 20% on average, the pressure shifts of 16 levels in Si, Ge, GaAs and InP by 19%, and the traceless dipoles of 6 defects in Si and diamond by 26%, with every clear sign right. Most of those levels' shifts are largely the band's own. No other host was checked, and so no oxide or nitride."], "members": [{"member": "Cl on a site of O", "HSE06": 18.8, "DD-r²SCAN": 18.4, "r²SCAN": 18.7}, {"member": "F on a site of O", "HSE06": 8.4, "DD-r²SCAN": 7.8, "r²SCAN": 8.0}, {"member": "a vacancy of O", "HSE06": 9.6, "DD-r²SCAN": 9.2, "r²SCAN": 9.3}], "agreement": {"margin": 0.7, "all methods": {"on_each_member's_sign": {"agree": 3, "disagree": 0}, "on_each_pair's_order": {"agree": 3, "disagree": 0}}, "DD-r²SCAN against HSE06": {"on_each_member's_sign": {"agree": 3, "disagree": 0}, "on_each_pair's_order": {"agree": 3, "disagree": 0}, "mean_difference": -0.467, "mean_absolute_difference_as_percent_of_the_mean_size": 3.8, "mean_absolute_difference_in_changes_between_members_as_percent_of_their_mean_size": 1.9}, "r²SCAN against HSE06": {"on_each_member's_sign": {"agree": 3, "disagree": 0}, "on_each_pair's_order": {"agree": 3, "disagree": 0}, "mean_difference": -0.267, "mean_absolute_difference_as_percent_of_the_mean_size": 2.2, "mean_absolute_difference_in_changes_between_members_as_percent_of_their_mean_size": 2.9}}}]}